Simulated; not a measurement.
{"material": "P4mm BaTiO₃(110) on I-42d CuInSe₂(110)", "family": "junctions of semiconductors and insulators", "design": {"substrate": "CuInSe2", "film": "BaTiO3", "fit": 1}, "method": "One abrupt interface between two stoichiometric slabs in vacuum, at 0 K, with the film strained to the substrate. Indices are on the axes of each space group's standard setting. Each crystal was relaxed beforehand in r²SCAN+rVV10 in VASP. The learned potential PET-MAD ranked its faces and endings, and with D3 chose the arrangement, and but for magnetic metals and some other magnets set the film's thinning and inner displacements and each slab's far face, which DFT holds as they are. r²SCAN+rVV10 in our DFT code (PAW, 480 eV, dipole correction) relaxed up to 6 Å on each side of the interface, and the same atoms of each slab alone, for up to three pairs of endings. The values are those of the pair with the highest work of separation less the cost of its two cuts, which is the potential's less what the bare slabs gain in DFT. Band edges are those of the unstrained bulk crystals in HSE06, plus any spin–orbit shift from r²SCAN in VASP, lined up by the atoms' potentials in each slab's middle, and followed to the interface along any field there.", "check_against_measurements": {"summary": "The valence offsets were compared with published measurements on 103 pairs, whatever face was measured, and the conduction offsets on 40, many of them derived from measured gaps. They were 0.91 and 0.93 eV off (root mean square). Half of the valence offsets were within 0.38 eV, but 19 missed by over 1 eV, and the worst by 3.9 eV. Sorted afterwards, those with a face that is said to be made neutral by a partly filled plane, or with a warning of a field, did no better than predicting no change, and those with a gap of over 6 eV were about 1.2 eV off. The work and the dipole are unchecked. About a fifth of the library was added after this comparison: most of its magnets, ordered alloys and semimetals, every crystal of over 24 atoms, and those with Pr, Nd or a noble gas.", "properties": {"valence offset": {"bar": "missed, with a mean error in a change of 0.92 eV, against a bar of 0.35 and 1.76 for predicting no change", "least_change_taken_as_resolved": "0.95 eV"}, "conduction offset": {"bar": "missed, with a mean error in a change of 0.70 eV, against a bar of 0.35 and 1.42 for predicting no change", "least_change_taken_as_resolved": "0.95 eV"}}}, "known_limit": "Our DFT code often warns that a k-mesh, which is shifted off Γ, lacks the crystal's symmetry. For 107 bulk crystals with that warning, the HSE06 gaps were within 0.1 eV of VASP's. Its effect on the slabs is untested.", "warnings": ["Nothing tests how far the two crystals would react in time, or whether this interface could be grown. Other faces, endings or oxygen contents can give very different values."], "caution": "Some of these results are doubtful; see the notes after them.", "substrate": {"formula": "CuInSe2", "space_group": "I-42d", "lattice_lengths_A": [5.786, 5.786, 11.613], "face": "(110)", "cells_in_the_ending": 1, "outer_planes_before_relaxing": "CuInSe₂, CuInSe₂ at 2.2 Å", "on_the_relaxed_bare_face": "each element's outermost atom lies at a depth of 0.0 Å for Se, 0.9 Å for In and 0.9 Å for Cu", "hse06_gap_eV": 0.74, "r2scan_rvv10_gap_without_spin_orbit_coupling_eV": 0.03, "spin_orbit_coupling_included": true, "bare_ionisation_energy_eV": 5.55, "bare_electron_affinity_eV": 4.81}, "film": {"formula": "BaTiO3", "space_group": "P4mm", "lattice_lengths_A": [3.976, 3.976, 4.038], "face": "(110)", "cells_in_the_ending": 1, "outer_planes_before_relaxing": "O, BaTiO at 1.4 Å, O₂ at 2.8 Å (the cut goes through a plane of O₂, and leaves it partly filled, with O)", "on_the_relaxed_bare_face": "each element's outermost atom lies at a depth of 0.0 Å for O, 1.0 Å for Ba and 1.2 Å for Ti", "note": "The lattice lengths are the unstrained crystal's, and the bare levels the strained film's.", "hse06_gap_eV": 3.28, "r2scan_rvv10_gap_without_spin_orbit_coupling_eV": 2.21, "spin_orbit_coupling_included": true, "bare_ionisation_energy_eV": 6.8, "bare_electron_affinity_eV": 3.51}, "fit": "2 cells of BaTiO₃(110) on 1 of CuInSe₂(110), with [1-1-1] along [1-11], in 47.5 Å² and 114 atoms; the film is strained by +3.3% and +1.3% in the plane and +0.0% along its normal", "values": {"valence_offset_eV": -2.55, "conduction_offset_eV": -0.01, "work_of_separation_J_per_m2": 1.05, "shortest_distance_across_A": 2.25, "interface_dipole_eV": -1.3, "alignment": "between types I and II, as the two conduction edges are nearly level"}, "standard_errors": {"valence_offset_eV": 0.2, "conduction_offset_eV": 0.2, "interface_dipole_eV": 0.2}, "definitions": {"valence_offset_eV": "The film's valence edge less the substrate's.", "conduction_offset_eV": "The film's conduction edge less the substrate's.", "work_of_separation_J_per_m2": "The energy to part the interface into two relaxed slabs, with the film still strained.", "shortest_distance_across_A": "The shortest distance between an atom of the substrate and one of the film.", "interface_dipole_eV": "How far joining raises the film's levels against the substrate's, from where a common vacuum level puts them.", "standard_errors": "Rough allowances for tied endings, a field in a slab, charge in r²SCAN's bands or a semimetal's gap on the k-mesh. They aren't statistical, and leave out the method's own error."}, "search": ["the learned potential PET-MAD, with D3's dispersion, relaxed 32 placings, and has a work of separation of 1.08 J/m² for this one", "CuInSe₂ ends, before relaxing and in one cell of its face, in CuInSe₂, CuInSe₂ at 2.2 Å", "BaTiO₃ ends, before relaxing and in one cell of its face, in O, BaTiO at 1.4 Å, O₂ at 2.8 Å (the cut goes through a plane of O₂, and leaves it partly filled, with O)"], "other_endings": [], "bonding": "shortest distance across 2.25 Å (O–In, the film's atom first); contacts within 1.17 times their covalent radii and 0.7 Å of both atoms' shortest: O–In 4.2 per nm² at 2.25–2.30 Å, Ti–Se 4.2 per nm² at 3.01–3.02 Å, Ba–Se 8.4 per nm² at 3.25–3.43 Å, Ba–Cu 2.1 per nm² at 3.71 Å", "structure": {"cell_A": [[7.103, 0.0, 0.0], [-2.39, 6.689, 0.0], [0.0, 0.0, 56.0]], "symbols": "Se Cu In Se Se Cu In Se Se Cu In Se Se Cu In Se Se Cu In Se Se Cu In Se Se Cu In Se Se Cu In Se Se Cu In Se Se Cu In Se Se Cu In Se O Ba Ti O O O Ba Ti O O O Ba Ti O O O Ba Ti O O O Ba Ti O O O Ba Ti O O O Ba Ti O O O Ba Ti O O O Ba Ti O O O Ba Ti O O O Ba Ti O O O Ba Ti O O O Ba Ti O O O Ba Ti O O", "substrate_atoms": 44, "positions_from_the_learned_potential_A": [[4.72, 4.08, 7.63], [2.67, 3.07, 8.35], [-1.91, 6.52, 8.33], [2.55, 0.93, 7.46], [1.19, 4.34, 9.67], [3.31, 0.13, 9.57], [5.92, 3.27, 9.78], [5.73, 0.69, 9.91], [2.28, 0.76, 11.67], [4.7, 6.68, 11.78], [2.36, 3.38, 11.8], [4.8, 4.27, 11.93], [5.99, 0.94, 13.72], [-1.2, 3.34, 13.85], [3.55, -0.0, 13.85], [1.1, 4.08, 13.97], [4.65, 4.08, 15.77], [2.36, 3.34, 15.89], [0.0, 0.0, 15.89], [2.44, 0.94, 16.02], [1.24, 4.28, 17.81], [3.55, 0.0, 17.94], [5.91, 3.34, 17.94], [5.85, 0.74, 18.06], [2.29, 0.74, 19.86], [0.0, 0.0, 19.98], [2.36, 3.34, 19.98], [4.79, 4.28, 20.11], [5.99, 0.94, 21.91], [-1.2, 3.34, 22.03], [3.55, -0.0, 22.03], [1.1, 4.08, 22.15], [4.64, 4.07, 23.92], [2.35, 3.35, 24.09], [4.71, 6.67, 24.08], [2.42, 0.96, 24.18], [1.21, 4.35, 25.95], [3.46, 0.04, 26.14], [-1.15, 3.3, 26.04], [5.8, 0.72, 26.23], [2.44, 0.88, 28.13], [-1.98, 6.54, 27.62], [2.09, 3.51, 28.26], [4.72, 4.25, 28.09], [-0.07, 2.59, 48.54], [-0.11, 5.04, 47.51], [0.86, 1.8, 47.3], [0.07, 0.04, 47.36], [2.46, 0.81, 46.09], [-0.0, 2.52, 45.88], [2.25, 3.36, 44.56], [5.67, 3.37, 44.63], [4.73, 1.78, 44.62], [0.0, 2.53, 43.17], [2.37, 0.86, 43.22], [-0.15, 5.05, 41.79], [0.94, 1.7, 41.79], [0.03, 0.09, 41.79], [2.38, 0.86, 40.36], [0.0, 2.53, 40.41], [2.23, 3.38, 38.98], [5.67, 3.37, 38.98], [4.76, 1.77, 38.98], [0.0, 2.53, 37.55], [2.37, 0.86, 37.6], [-0.15, 5.05, 36.16], [0.94, 1.7, 36.17], [0.03, 0.09, 36.16], [2.37, 0.87, 34.69], [-0.0, 2.53, 34.79], [2.26, 3.36, 33.38], [5.69, 3.34, 33.32], [4.75, 1.76, 33.3], [0.04, 2.52, 32.01], [2.43, 0.81, 31.87], [-0.17, 5.11, 30.49], [0.96, 1.72, 30.66], [7.06, 0.1, 30.59], [0.27, 2.74, 29.34], [2.29, 5.93, 48.54], [4.64, 1.69, 47.51], [3.21, 5.14, 47.3], [2.43, 3.38, 47.36], [4.82, 4.16, 46.09], [2.35, 5.87, 45.88], [7.0, 0.02, 44.56], [3.32, 0.02, 44.63], [-0.02, 5.12, 44.62], [2.36, 5.88, 43.17], [4.73, 4.2, 43.22], [4.6, 1.7, 41.79], [3.29, 5.04, 41.79], [2.38, 3.44, 41.79], [4.73, 4.2, 40.36], [2.36, 5.88, 40.41], [6.97, 0.03, 38.98], [3.31, 0.03, 38.98], [0.01, 5.11, 38.98], [2.36, 5.88, 37.55], [4.73, 4.2, 37.6], [4.6, 1.7, 36.16], [3.29, 5.04, 36.17], [2.38, 3.44, 36.16], [4.73, 4.19, 34.69], [2.36, 5.88, 34.79], [7.0, 0.02, 33.4], [3.33, 0.02, 33.33], [0.01, 5.12, 33.34], [2.36, 5.84, 32.01], [4.82, 4.18, 31.89], [4.72, 1.65, 30.32], [3.32, 5.09, 30.67], [2.57, 3.29, 30.61], [2.25, 5.54, 29.31]], "relaxed_positions_A": [[4.72, 4.08, 7.63], [2.67, 3.07, 8.35], [-1.91, 6.52, 8.33], [2.55, 0.93, 7.46], [1.19, 4.34, 9.67], [3.31, 0.13, 9.57], [5.92, 3.27, 9.78], [5.73, 0.69, 9.91], [2.28, 0.76, 11.67], [4.7, 6.68, 11.78], [2.36, 3.38, 11.8], [4.8, 4.27, 11.93], [5.99, 0.94, 13.72], [-1.2, 3.34, 13.85], [3.55, 0.0, 13.85], [1.1, 4.08, 13.97], [4.65, 4.08, 15.77], [2.36, 3.34, 15.89], [0.0, 0.0, 15.89], [2.44, 0.94, 16.02], [1.24, 4.28, 17.81], [3.55, 0.0, 17.94], [5.91, 3.34, 17.94], [5.85, 0.74, 18.06], [2.29, 0.74, 19.86], [0.0, 0.0, 19.98], [2.36, 3.34, 19.98], [4.79, 4.28, 20.11], [5.99, 0.94, 21.91], [-1.2, 3.34, 22.03], [3.55, 0.0, 22.03], [1.1, 4.08, 22.15], [4.63, 4.07, 23.93], [2.35, 3.35, 24.08], [4.72, 6.67, 24.06], [2.42, 0.95, 24.19], [1.2, 4.34, 25.95], [3.47, 0.03, 26.15], [-1.15, 3.29, 26.05], [5.81, 0.71, 26.22], [2.44, 0.86, 28.15], [-1.98, 6.55, 27.6], [2.1, 3.49, 28.24], [4.73, 4.26, 28.12], [-0.04, 2.57, 48.53], [-0.07, 5.02, 47.5], [0.89, 1.78, 47.29], [0.11, 0.02, 47.35], [2.5, 0.79, 46.08], [0.03, 2.5, 45.87], [2.28, 3.34, 44.55], [5.71, 3.35, 44.62], [4.76, 1.76, 44.61], [0.04, 2.51, 43.16], [2.41, 0.84, 43.21], [-0.11, 5.03, 41.78], [0.97, 1.68, 41.78], [0.06, 0.08, 41.78], [2.41, 0.84, 40.35], [0.04, 2.51, 40.4], [2.26, 3.36, 38.97], [5.7, 3.35, 38.97], [4.79, 1.75, 38.97], [0.04, 2.51, 37.54], [2.41, 0.84, 37.59], [-0.11, 5.03, 36.15], [0.97, 1.68, 36.16], [0.06, 0.08, 36.15], [2.4, 0.86, 34.7], [0.02, 2.51, 34.79], [2.29, 3.35, 33.38], [5.71, 3.33, 33.32], [4.77, 1.74, 33.31], [0.06, 2.52, 32.02], [2.44, 0.8, 31.88], [-0.15, 5.1, 30.49], [0.98, 1.72, 30.65], [7.07, 0.1, 30.6], [0.29, 2.75, 29.35], [2.32, 5.91, 48.53], [4.67, 1.67, 47.5], [3.25, 5.12, 47.29], [2.46, 3.36, 47.35], [4.85, 4.14, 46.08], [2.39, 5.85, 45.87], [7.03, 0.0, 44.55], [3.35, 0.0, 44.62], [0.01, 5.1, 44.61], [2.39, 5.86, 43.16], [4.77, 4.18, 43.21], [4.64, 1.68, 41.78], [3.33, 5.02, 41.78], [2.42, 3.42, 41.78], [4.77, 4.18, 40.35], [2.39, 5.86, 40.4], [7.01, 0.01, 38.97], [3.35, 0.01, 38.97], [0.04, 5.09, 38.97], [2.39, 5.86, 37.54], [4.77, 4.18, 37.59], [4.64, 1.68, 36.15], [3.33, 5.02, 36.16], [2.42, 3.42, 36.15], [4.76, 4.18, 34.7], [2.38, 5.87, 34.79], [7.02, 0.01, 33.39], [3.36, 0.01, 33.33], [0.03, 5.11, 33.34], [2.38, 5.84, 32.01], [4.83, 4.17, 31.9], [4.75, 1.63, 30.32], [3.32, 5.06, 30.66], [2.59, 3.28, 30.64], [2.24, 5.51, 29.33]], "largest_force_eV_per_A": 0.007}, "notes_on_the_results": {"warnings": ["r²SCAN all but closes CuInSe₂'s gap, so its edges are less sure.", "In the slab of BaTiO₃, the elements' potentials have shifted from the bulk's by amounts that differ by 0.60 eV, and their mean places its edges.", "BaTiO₃'s bare levels, and so the dipole, are those of its partly filled plane, and may be far from a real surface's. So may the line-up, where the crystals hardly bond.", "In r²SCAN's narrower gaps the two crystals' bands overlap, so charge that passes between them may make the offsets too small."]}, "run_times": ["structure search with the learned potential PET-MAD and D3 (114 atoms): 276 s on 16 vCPUs (AMD EPYC).", "r²SCAN+rVV10 potentials and edges of a bulk crystal in our DFT code, 2 runs (5 to 8 atoms): 7 to 10 s each on 16 vCPUs (AMD EPYC, Intel Xeon).", "HSE06 band edges of a bulk crystal in our DFT code, 2 runs (5 to 8 atoms): 13 to 14 s each on 16 vCPUs (AMD EPYC, Intel Xeon).", "r²SCAN+rVV10 relaxation of a slab in our DFT code, 3 runs (44 to 114 atoms): 102 to 838 s each on 16 vCPUs (AMD EPYC, Intel Xeon).", "r²SCAN+rVV10 single point of a slab in our DFT code, 3 runs (44 to 114 atoms): 31 to 246 s each on 16 vCPUs (AMD EPYC)."]}